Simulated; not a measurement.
{"formula": "GdOs2GeSi", "space_group": "I4mm", "property": "plasma frequency and Fermi velocity", "method": {"name": "r²SCAN", "program": "The DFT code and BoltzTraP2 26.3.1", "known_error": "In our tests on 28 metals, its plasma frequencies missed the measured ones by 13% in the median and were mostly too high, most of all in the magnets Fe and FeSn, at 1.7 and 2.6 times the measured."}, "notes": ["BoltzTraP2 interpolated the bands from 264 irreducible k-points. The sums over the Fermi surface are at 300 K, without spin–orbit coupling. The plasma frequency is Drude's, unscreened. All electrons are taken to have one mean free path λ, which isn't calculated. Correlations that make electrons heavier are left out.", "These are the figures of the magnetic order that is given, and can change much with that order.", "The remaining notes are on the crystal's structure and ground state.", "r²SCAN can choose the wrong magnetic order in a metal."], "caution": "The crystal's structure or ground state is in some doubt; see the notes after the results.", "structure": {"cell": {"a": 4.201, "c": 9.831}, "sites": [["Gd", "2a", 0, 0, 0], ["Os", "4b", 0, 0.5, 0.2465], ["Ge", "2a", 0, 0, 0.377], ["Si", "2a", 0, 0, 0.6351]], "relaxed_in": "r²SCAN", "starting_structure": "a guess, made by putting other elements into another crystal's structure, and relaxing or resizing it with learned potentials"}, "values": {"plasma_frequency_eV": 4.53, "rms_fermi_velocity_1e5_m_per_s": 5.0, "resistivity_times_mean_free_path_1e-16_ohm_m2": 12.7, "lowest_plasma_frequency_eV": 3.97, "highest_plasma_frequency_eV": 5.48, "resistivity_times_mean_free_path_along_best_axis_1e-16_ohm_m2": 9.26, "resistivity_times_mean_free_path_along_worst_axis_1e-16_ohm_m2": 15.5, "spin_polarisation_of_current_percent": 17}, "ground_state": {"method": "r²SCAN", "program": "dft", "energy_above_hull_meV_per_atom": 6, "magnetic_order": "ferromagnetic", "kind_of_order_is_decided_in_this_method": false}, "notes_on_the_results": {"notes": ["The plasma frequency is 3.97 eV in the ab plane and 5.48 along c, with a root mean square of 4.53.", "The resistivity times λ is 15.5 × 10⁻¹⁶ Ω m² in the ab plane and 9.26 along c, with a harmonic mean of 12.7.", "The mean plasma frequency is 3.47 eV for the majority spin and 2.91 eV for the minority spin, which add in squares. In these sums the two spins have 0.25 and 0.29 states per eV and atom, with root-mean-square velocities of 5.65 and 4.38 × 10⁵ m/s. With one relaxation time, the current's spin polarisation is 17%, in favour of the majority spin.", "The remaining notes are on the crystal's structure and ground state.", "The magnetic order is undecided, since the lowest states are too close to rank with confidence."]}, "run_times": {"this_property": ["r²SCAN single point with band energies (5 atoms, 1,152 k-points, bands at 89 k-points, spin-polarised): 21 s on 4 vCPUs (AMD EPYC).", "r²SCAN single point with band energies, 2 runs (5 atoms, 1,152 k-points, spin-polarised): 26 s (bands at 264 k-points) and 76 s (bands at 320 k-points) on 16 vCPUs (Intel Xeon).", "BoltzTraP2, band interpolation and Boltzmann transport, 2 runs (5 atoms, 10 bands): 8 s (89 irreducible k-points) and 8 s (264 irreducible k-points) on 4 vCPUs (AMD EPYC).", "Together these used 30 vCPU-minutes."]}}